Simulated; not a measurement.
{"material": "Fd-3m LaRh₂(111) on C2/c Nb₂O₅(100)", "family": "metals on semiconductors and insulators", "design": {"substrate": "Nb2O5", "film": "LaRh2", "fit": 1}, "method": "One abrupt interface between two stoichiometric slabs in vacuum, at 0 K, with the film strained to the substrate. Indices are on the axes of each space group's standard setting. Each crystal was relaxed beforehand in r²SCAN+rVV10 in VASP. The learned potential PET-MAD ranked its faces and endings, and with D3 chose the arrangement, and but for magnetic metals and some other magnets set the film's thinning and inner displacements and each slab's far face, which DFT holds as they are. r²SCAN+rVV10 in our DFT code (PAW, 480 eV, dipole correction) relaxed up to 6 Å on each side of the interface, and the same atoms of each slab alone, for up to three pairs of endings. The values are those of the pair with the highest work of separation less the cost of its two cuts, which is the potential's less what the bare slabs gain in DFT. Band edges are those of the unstrained bulk crystals in HSE06, plus any spin–orbit shift from r²SCAN in VASP, lined up by the atoms' potentials in each slab's middle, and followed to the interface along any field there.", "check_against_measurements": {"summary": "The barriers were compared with published measurements on 249 pairs, whatever face was measured and with a pair's two barriers related by its measured gap, and were 0.45 eV off for electrons and 0.53 for holes (root mean square), with the largest misses on wide gaps. Their differences between two substrates under one metal beat predicting none, though for electrons only narrowly without the gaps of over 5 eV, but those between two metals on one substrate didn't: they were 0.44 eV off against 0.38, though 70% of those measured at 0.2 eV or more had the right sign. The works were compared with those of 62 pairs, mostly from liquid drops on ceramics or glass and then raised by 28% (the median by which the solid metals' calculated surface energies exceed their liquids' measured surface tensions), and were 0.76 J/m² too high on average, most of all on nitrides, SiC and diamond, and their differences were worse than predicting none (1.04 against 0.54 J/m²). The dipole is unchecked. Where two metals' barriers were calculated to differ by 0.65 eV or more, the measured difference was typically a third of that, so a ranking of metals is the calculation's, and may not hold in real contacts. The 25 electron barriers that were calculated at 0.6 eV or less, with 1.5 eV or more for holes, were 0.5 eV too low on average. About a fifth of the library was added after this comparison: most of its magnets, ordered alloys and semimetals, every crystal of over 24 atoms, and those with Pr, Nd or a noble gas. Eleven electron barriers with those metals, seven of them Cr's, were then 0.77 eV off, or 0.43 without Cr on BN, which was 2.2 eV too low. Three more were stopped unfinished.", "properties": {"electron barrier": {"bar": "missed, with an error in a change of substrate of 0.63 eV, against a bar of 0.40 and 1.31 for predicting no change", "least_change_taken_as_resolved": "0.65 eV"}, "hole barrier": {"bar": "missed, with an error in a change of substrate of 0.80 eV, against a bar of 0.40 and 1.71 for predicting no change", "least_change_taken_as_resolved": "0.8 eV"}}, "failed": {"a barrier's change between two metals on one substrate": "an error of 0.44 eV, against a bar of 0.40 and 0.38 for predicting no change", "work of separation": "an error in a change of 1.04 J/m², against a bar of 0.45 and 0.54 for predicting no change"}}, "known_limit": "Against measurements of liquid metals on crystals with a gap, this method's works of separation did worse than predicting no change. They are those of ideal, clean faces, and can be many times the measured ones, above all on diamond, SiC and nitrides. Our DFT code often warns that a k-mesh, which is shifted off Γ, lacks the crystal's symmetry. For 107 bulk crystals with that warning, the HSE06 gaps were within 0.1 eV of VASP's. Its effect on the slabs is untested.", "warnings": ["Nothing tests how far the two crystals would react in time, or whether this interface could be grown. Other faces, endings or oxygen contents can give very different values."], "caution": "Some of these results are doubtful; see the notes after them.", "substrate": {"formula": "Nb2O5", "space_group": "C2/c", "lattice_lengths_A": [12.77, 4.868, 5.545], "face": "(100)", "cells_in_the_ending": 1, "outer_planes_before_relaxing": "O₂, Nb₂ at 0.8 Å, O₂ at 1.2 Å, O₂ at 2.5 Å", "on_the_relaxed_bare_face": "each element's outermost atom lies at a depth of 0.0 Å for O and 0.8 Å for Nb", "hse06_gap_eV": 4.11, "r2scan_rvv10_gap_without_spin_orbit_coupling_eV": 3.09, "spin_orbit_coupling_included": true, "bare_ionisation_energy_eV": 8.82, "bare_electron_affinity_eV": 4.72}, "film": {"formula": "LaRh2", "space_group": "Fd-3m", "lattice_lengths_A": [7.628, 7.628, 7.628], "face": "(111)", "cells_in_the_ending": 1, "outer_planes_before_relaxing": "Rh, La at 0.6 Å, Rh₃ at 2.2 Å", "on_the_relaxed_bare_face": "each element's outermost atom lies at a depth of 0.0 Å for Rh and 0.2 Å for La", "note": "The lattice lengths are the unstrained crystal's, and the bare levels the strained film's.", "bare_work_function_eV": 2.98}, "fit": "2 cells of LaRh₂(111) on 2 of Nb₂O₅(100), with [10-1] along [001], in 54.0 Å² and 120 atoms; the film is strained by +4.2% and +2.8% in the plane and −3.0% along its normal", "values": {"electron_barrier_eV": 0.26, "hole_barrier_eV": 3.85, "work_of_separation_J_per_m2": 1.81, "shortest_distance_across_A": 2.15, "interface_dipole_eV": -2.0}, "standard_errors": {"electron_barrier_eV": 0.2, "hole_barrier_eV": 0.2, "interface_dipole_eV": 0.2}, "definitions": {"electron_barrier_eV": "The substrate's conduction edge less the Fermi level.", "hole_barrier_eV": "The Fermi level less the substrate's valence edge.", "work_of_separation_J_per_m2": "The energy to part the interface into two relaxed slabs, with the film still strained.", "shortest_distance_across_A": "The shortest distance between an atom of the substrate and one of the film.", "interface_dipole_eV": "How far joining raises the film's levels against the substrate's, from where a common vacuum level puts them.", "standard_errors": "Rough allowances for tied endings, a field in a slab, charge in r²SCAN's bands or a semimetal's gap on the k-mesh. They aren't statistical, and leave out the method's own error."}, "search": ["the learned potential PET-MAD, with D3's dispersion, relaxed 32 placings of 2 pairs of endings, and has a work of separation of 1.96 J/m² for this one", "Nb₂O₅ ends, before relaxing and in one cell of its face, in O₂, Nb₂ at 0.8 Å, O₂ at 1.2 Å, O₂ at 2.5 Å", "LaRh₂ ends, before relaxing and in one cell of its face, in Rh, La at 0.6 Å, Rh₃ at 2.2 Å"], "other_endings": ["in the same DFT with LaRh₂ ending in La, Rh₃ at 1.7 Å, which ranks 0.28 J/m² behind: electron barrier 0.21 eV, hole barrier 3.90 eV, dipole −2.92 eV and work of separation 1.53 J/m², with a bare work function of 2.00 eV for LaRh₂ and La–O nearest across (its joined cell's furthest atom, of La, moved 2.29 Å; less sure, for charge in r²SCAN's own bands, states deep in a bare slab's gap and a rearranged joined cell)"], "bonding": "shortest distance across 2.15 Å (Rh–O, the film's atom first); contacts within 1.17 times their covalent radii and 0.7 Å of both atoms' shortest: Rh–O 5.6 per nm² at 2.15–2.28 Å, La–O 11.1 per nm² at 2.40–3.03 Å, Rh–Nb 3.7 per nm² at 2.40–2.78 Å", "structure": {"cell_A": [[0.0, 5.545, 0.0], [-9.736, 0.0, 0.0], [0.0, 0.0, 44.8]], "symbols": "O O Nb Nb O O O O O O Nb Nb O O O O Nb Nb O O O O O O Nb Nb O O O O Nb Nb O O O O O O Nb Nb O O O O Nb Nb O O O O O O Nb Nb O O O O Nb Nb O O O O O O Nb Nb O O O O Nb Nb O O O O O O Nb Nb O O La Rh Rh Rh La Rh La Rh Rh Rh La Rh La Rh Rh Rh La Rh La Rh Rh Rh La Rh La Rh Rh Rh La Rh La Rh Rh Rh La Rh", "substrate_atoms": 84, "positions_from_the_learned_potential_A": [[-4.73, 5.12, 6.82], [-0.14, 2.35, 6.82], [-3.79, 3.54, 7.62], [-1.09, 0.77, 7.62], [-2.54, 2.12, 7.61], [-2.33, 4.9, 7.6], [-0.51, 0.87, 9.41], [-4.36, 3.64, 9.41], [-2.15, 2.78, 10.75], [-2.72, 0.01, 10.75], [-1.18, 1.32, 11.15], [-3.68, 4.09, 11.15], [-0.35, 4.97, 11.96], [-4.52, 2.2, 11.96], [-2.08, 1.14, 13.05], [-2.79, 3.91, 13.05], [-1.26, 4.81, 13.86], [-3.61, 2.03, 13.86], [-0.28, 3.34, 14.25], [-4.59, 0.57, 14.25], [-2.92, 2.5, 15.59], [-1.95, 5.27, 15.59], [-4.59, 4.43, 16.93], [-0.28, 1.66, 16.93], [-3.61, 2.97, 17.31], [-1.26, 0.19, 17.31], [-2.79, 1.09, 18.12], [-2.08, 3.86, 18.12], [-4.54, 2.78, 19.24], [-0.35, 5.54, 19.24], [-3.67, 0.92, 20.03], [-1.18, 3.69, 20.07], [-2.69, 5.02, 20.44], [-2.19, 2.24, 20.42], [-0.65, 4.05, 21.94], [-4.2, 1.37, 21.93], [-2.34, 0.23, 23.99], [-2.59, 3.06, 23.95], [-1.0, 4.41, 23.78], [-3.74, 1.58, 23.71], [-9.66, 2.65, 24.42], [-4.9, 5.54, 24.44], [-9.59, 5.12, 6.82], [-5.01, 2.35, 6.82], [-8.66, 3.54, 7.62], [-5.95, 0.77, 7.62], [-7.41, 2.12, 7.61], [-7.2, 4.9, 7.6], [-5.38, 0.87, 9.41], [-9.22, 3.64, 9.41], [-7.02, 2.78, 10.75], [-7.58, 0.01, 10.75], [-6.05, 1.32, 11.15], [-8.55, 4.09, 11.15], [-5.22, 4.97, 11.96], [-9.38, 2.2, 11.96], [-6.95, 1.14, 13.05], [-7.65, 3.91, 13.05], [-6.13, 4.81, 13.86], [-8.48, 2.03, 13.86], [-5.14, 3.34, 14.25], [-9.46, 0.57, 14.25], [-7.79, 2.5, 15.59], [-6.82, 5.27, 15.59], [-9.46, 4.43, 16.93], [-5.14, 1.66, 16.93], [-8.48, 2.97, 17.31], [-6.13, 0.19, 17.31], [-7.65, 1.09, 18.12], [-6.95, 3.86, 18.12], [-9.38, 2.81, 19.24], [-5.22, 0.04, 19.25], [-8.54, 0.89, 19.9], [-6.08, 3.66, 19.94], [-7.6, 4.99, 20.46], [-7.03, 2.22, 20.49], [-5.21, 4.18, 21.66], [-9.46, 1.39, 21.58], [-7.03, 0.56, 23.13], [-7.57, 3.35, 23.09], [-6.04, 4.42, 23.26], [-8.54, 1.7, 23.13], [-5.22, 2.9, 24.32], [-9.3, 0.1, 24.17], [-2.14, 1.23, 37.98], [-4.61, 5.39, 36.62], [-4.61, 2.57, 36.62], [-2.14, 3.98, 36.62], [-2.18, 1.2, 34.84], [-3.79, 3.98, 34.57], [-5.4, 1.21, 34.03], [-2.95, 2.59, 32.39], [-2.96, 5.37, 32.38], [-5.39, 3.98, 32.38], [-5.37, 1.2, 30.68], [-2.16, 1.17, 30.27], [-3.79, 3.96, 29.58], [-1.34, 5.26, 28.07], [-1.41, 2.5, 28.2], [-3.73, 1.15, 28.07], [-3.72, 4.16, 26.05], [-0.45, 3.62, 26.19], [-7.01, 4.0, 37.98], [-9.48, 2.62, 36.62], [-9.48, 5.34, 36.62], [-7.01, 1.2, 36.62], [-7.04, 3.98, 34.84], [-8.66, 1.2, 34.57], [-0.53, 3.98, 34.03], [-7.82, 5.36, 32.39], [-7.82, 2.59, 32.38], [-0.53, 1.2, 32.38], [-0.57, 4.02, 30.73], [-7.01, 4.04, 30.26], [-8.61, 1.29, 29.73], [-6.17, 2.71, 28.05], [-6.17, 5.42, 28.04], [-8.57, 4.04, 28.15], [-8.8, 0.85, 26.4], [-5.34, 1.41, 26.06]], "relaxed_positions_A": [[-4.73, 5.12, 6.82], [-0.14, 2.35, 6.82], [-3.79, 3.54, 7.62], [-1.09, 0.77, 7.62], [-2.54, 2.12, 7.61], [-2.33, 4.9, 7.6], [-0.51, 0.87, 9.41], [-4.36, 3.64, 9.41], [-2.15, 2.78, 10.75], [-2.72, 0.01, 10.75], [-1.18, 1.32, 11.15], [-3.68, 4.09, 11.15], [-0.35, 4.97, 11.96], [-4.52, 2.2, 11.96], [-2.08, 1.14, 13.05], [-2.79, 3.91, 13.05], [-1.26, 4.81, 13.86], [-3.61, 2.03, 13.86], [-0.28, 3.34, 14.25], [-4.59, 0.57, 14.25], [-2.92, 2.5, 15.59], [-1.95, 5.27, 15.59], [-4.59, 4.43, 16.93], [-0.28, 1.66, 16.93], [-3.61, 2.97, 17.31], [-1.26, 0.19, 17.31], [-2.79, 1.09, 18.12], [-2.08, 3.86, 18.12], [-4.54, 2.78, 19.22], [-0.35, 5.53, 19.21], [-3.68, 0.95, 20.08], [-1.15, 3.72, 20.15], [-2.66, 5.05, 20.45], [-2.21, 2.27, 20.42], [-0.58, 4.01, 21.92], [-4.26, 1.37, 21.9], [-2.32, 0.32, 23.97], [-2.6, 3.12, 23.89], [-1.0, 4.48, 23.86], [-3.75, 1.65, 23.72], [-9.62, 2.66, 24.45], [-4.86, 5.56, 24.43], [-9.59, 5.12, 6.82], [-5.01, 2.35, 6.82], [-8.66, 3.54, 7.62], [-5.95, 0.77, 7.62], [-7.41, 2.12, 7.61], [-7.2, 4.9, 7.6], [-5.38, 0.87, 9.41], [-9.22, 3.64, 9.41], [-7.02, 2.78, 10.75], [-7.58, 0.01, 10.75], [-6.05, 1.32, 11.15], [-8.55, 4.09, 11.15], [-5.22, 4.97, 11.96], [-9.38, 2.2, 11.96], [-6.95, 1.14, 13.05], [-7.65, 3.91, 13.05], [-6.13, 4.81, 13.86], [-8.48, 2.03, 13.86], [-5.14, 3.34, 14.25], [-9.46, 0.57, 14.25], [-7.79, 2.5, 15.59], [-6.82, 5.27, 15.59], [-9.46, 4.43, 16.93], [-5.14, 1.66, 16.93], [-8.48, 2.97, 17.31], [-6.13, 0.19, 17.31], [-7.65, 1.09, 18.12], [-6.95, 3.86, 18.12], [-9.38, 2.82, 19.22], [-5.21, 0.05, 19.22], [-8.56, 0.91, 19.93], [-6.06, 3.69, 19.97], [-7.58, 5.02, 20.45], [-7.04, 2.25, 20.49], [-5.21, 4.21, 21.64], [-9.45, 1.39, 21.57], [-6.99, 0.66, 23.15], [-7.56, 3.44, 23.12], [-6.03, 4.51, 23.27], [-8.53, 1.78, 23.13], [-5.21, 2.97, 24.29], [-9.27, 0.18, 24.11], [-2.11, 1.29, 37.93], [-4.58, 5.45, 36.57], [-4.58, 2.63, 36.57], [-2.11, 4.04, 36.57], [-2.15, 1.27, 34.79], [-3.76, 4.04, 34.52], [-5.37, 1.27, 33.98], [-2.92, 2.65, 32.34], [-2.93, 5.43, 32.33], [-5.36, 4.04, 32.33], [-5.36, 1.29, 30.67], [-2.16, 1.26, 30.23], [-3.79, 4.05, 29.6], [-1.38, 5.36, 28.09], [-1.4, 2.58, 28.18], [-3.74, 1.25, 28.1], [-3.75, 4.19, 26.06], [-0.56, 3.83, 26.13], [-6.98, 4.06, 37.93], [-9.45, 2.68, 36.57], [-9.45, 5.4, 36.57], [-6.98, 1.26, 36.57], [-7.01, 4.04, 34.79], [-8.63, 1.27, 34.52], [-0.5, 4.04, 33.98], [-7.79, 5.42, 32.34], [-7.79, 2.65, 32.33], [-0.5, 1.27, 32.33], [-0.52, 4.07, 30.71], [-6.96, 4.1, 30.19], [-8.57, 1.32, 29.69], [-6.14, 2.77, 28.0], [-6.16, 5.46, 27.98], [-8.57, 4.03, 28.14], [-9.01, 0.98, 26.38], [-5.31, 1.47, 26.0]], "largest_force_eV_per_A": 0.043}, "notes_on_the_results": {"warnings": ["Alone, the slab of Nb₂O₅ has states deep in its gap, as a face that isn't fully reconstructed does. Its bare levels, the dipole and the work may therefore be far from a real surface's, and so may the line-up where the crystals hardly bond.", "The Fermi level has reached r²SCAN's own conduction band, whose carriers hold it back, so the barriers are less sure. The edges are read just behind the relaxed atoms."]}, "run_times": ["structure search with the learned potential PET-MAD and D3 (120 atoms): 294 s on 16 vCPUs (AMD EPYC).", "r²SCAN+rVV10 potentials and edges of a bulk crystal in our DFT code (14 atoms): 8 s on 16 vCPUs (Intel Xeon).", "HSE06 band edges of a bulk crystal in our DFT code (14 atoms): 19 s on 16 vCPUs (Intel Xeon).", "r²SCAN+rVV10 relaxation of a slab in our DFT code, 3 runs (84 to 120 atoms): 132 to 548 s each on 16 vCPUs (Intel Xeon).", "r²SCAN+rVV10 single point of a slab in our DFT code, 3 runs (84 to 120 atoms): 126 to 379 s each on 16 vCPUs (Intel Xeon).", "r²SCAN+rVV10 relaxation of a slab in our DFT code, 2 runs (36 atoms): 263 to 327 s each on 16 vCPUs (Intel Xeon).", "r²SCAN+rVV10 single point of a slab in our DFT code, 2 runs (36 atoms): 158 to 176 s each on 16 vCPUs (Intel Xeon)."]}